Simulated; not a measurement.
{"material": "Fm-3m BaF₂(111) on Fm-3m Tl₂PtCl₆(111)", "family": "junctions of semiconductors and insulators", "design": {"substrate": "Tl2PtCl6", "film": "BaF2", "fit": 1}, "method": "One abrupt interface between two stoichiometric slabs in vacuum, at 0 K, with the film strained to the substrate. Indices are on the axes of each space group's standard setting. Each crystal was relaxed beforehand in r²SCAN+rVV10 in VASP. The learned potential PET-MAD ranked its faces and endings, and with D3 chose the arrangement, and but for magnetic metals and some other magnets set the film's thinning and inner displacements and each slab's far face, which DFT holds as they are. r²SCAN+rVV10 in our DFT code (PAW, 480 eV, dipole correction) relaxed up to 6 Å on each side of the interface, and the same atoms of each slab alone, for up to three pairs of endings. The values are those of the pair with the highest work of separation less the cost of its two cuts, which is the potential's less what the bare slabs gain in DFT. Band edges are those of the unstrained bulk crystals in HSE06, plus any spin–orbit shift from r²SCAN in VASP, lined up by the atoms' potentials in each slab's middle, and followed to the interface along any field there.", "check_against_measurements": {"summary": "The valence offsets were compared with published measurements on 103 pairs, whatever face was measured, and the conduction offsets on 40, many of them derived from measured gaps. They were 0.91 and 0.93 eV off (root mean square). Half of the valence offsets were within 0.38 eV, but 19 missed by over 1 eV, and the worst by 3.9 eV. Sorted afterwards, those with a face that is said to be made neutral by a partly filled plane, or with a warning of a field, did no better than predicting no change, and those with a gap of over 6 eV were about 1.2 eV off. The work and the dipole are unchecked. About a fifth of the library was added after this comparison: most of its magnets, ordered alloys and semimetals, every crystal of over 24 atoms, and those with Pr, Nd or a noble gas.", "properties": {"valence offset": {"bar": "missed, with a mean error in a change of 0.92 eV, against a bar of 0.35 and 1.76 for predicting no change", "least_change_taken_as_resolved": "0.95 eV"}, "conduction offset": {"bar": "missed, with a mean error in a change of 0.70 eV, against a bar of 0.35 and 1.42 for predicting no change", "least_change_taken_as_resolved": "0.95 eV"}}}, "known_limit": "Our DFT code often warns that a k-mesh, which is shifted off Γ, lacks the crystal's symmetry. For 107 bulk crystals with that warning, the HSE06 gaps were within 0.1 eV of VASP's. Its effect on the slabs is untested.", "warnings": ["Nothing tests how far the two crystals would react in time, or whether this interface could be grown. Other faces, endings or oxygen contents can give very different values."], "substrate": {"formula": "Tl2PtCl6", "space_group": "Fm-3m", "lattice_lengths_A": [9.698, 9.698, 9.698], "face": "(111)", "cells_in_the_ending": 1, "outer_planes_before_relaxing": "TlCl₃, Pt at 1.4 Å, TlCl₃ at 2.8 Å", "on_the_relaxed_bare_face": "each element's outermost atom lies at a depth of 0.0 Å for Cl, 0.2 Å for Tl and 1.3 Å for Pt", "hse06_gap_eV": 2.56, "r2scan_rvv10_gap_without_spin_orbit_coupling_eV": 1.67, "spin_orbit_coupling_included": true, "bare_ionisation_energy_eV": 7.46, "bare_electron_affinity_eV": 4.9}, "film": {"formula": "BaF2", "space_group": "Fm-3m", "lattice_lengths_A": [6.155, 6.155, 6.155], "face": "(111)", "cells_in_the_ending": 1, "outer_planes_before_relaxing": "F, Ba at 0.9 Å, F at 1.8 Å", "on_the_relaxed_bare_face": "each element's outermost atom lies at a depth of 0.0 Å for F and 0.7 Å for Ba", "note": "The lattice lengths are the unstrained crystal's, and the bare levels the strained film's.", "hse06_gap_eV": 8.84, "r2scan_rvv10_gap_without_spin_orbit_coupling_eV": 7.31, "spin_orbit_coupling_included": true, "bare_ionisation_energy_eV": 8.72, "bare_electron_affinity_eV": -0.12}, "fit": "7 cells of BaF₂(111) on 3 of Tl₂PtCl₆(111), with [12-3] along [1-21], in 122.2 Å² and 234 atoms; the film is strained by +3.1% and +3.1% in the plane and −2.6% along its normal", "values": {"valence_offset_eV": -1.65, "conduction_offset_eV": 4.63, "work_of_separation_J_per_m2": 0.31, "shortest_distance_across_A": 2.63, "interface_dipole_eV": -0.39, "alignment": "straddling (type I), with the lower conduction edge in Tl₂PtCl₆ and the higher valence edge in Tl₂PtCl₆"}, "standard_errors": {}, "definitions": {"valence_offset_eV": "The film's valence edge less the substrate's.", "conduction_offset_eV": "The film's conduction edge less the substrate's.", "work_of_separation_J_per_m2": "The energy to part the interface into two relaxed slabs, with the film still strained.", "shortest_distance_across_A": "The shortest distance between an atom of the substrate and one of the film.", "interface_dipole_eV": "How far joining raises the film's levels against the substrate's, from where a common vacuum level puts them."}, "search": ["the learned potential PET-MAD, with D3's dispersion, relaxed 32 placings, and has a work of separation of 0.36 J/m² for this one", "Tl₂PtCl₆ ends, before relaxing and in one cell of its face, in TlCl₃, Pt at 1.4 Å, TlCl₃ at 2.8 Å", "BaF₂ ends, before relaxing and in one cell of its face, in F, Ba at 0.9 Å, F at 1.8 Å"], "other_endings": [], "bonding": "shortest distance across 2.63 Å (F–Tl, the film's atom first); contacts within 1.17 times their covalent radii and 0.7 Å of both atoms' shortest: Ba–Cl 4.9 per nm² at 3.42–3.67 Å", "structure": {"cell_A": [[0.0, 11.877, 0.0], [-10.286, -5.939, 0.0], [0.0, 0.0, 56.0]], "symbols": "Tl Cl Cl Cl Pt Cl Cl Cl Tl Tl Cl Cl Cl Pt Cl Cl Cl Tl Tl Cl Cl Cl Pt Cl Cl Cl Tl Tl Cl Cl Cl Pt Cl Cl Cl Tl Tl Cl Cl Cl Pt Cl Cl Cl Tl Tl Cl Cl Cl Pt Cl Cl Cl Tl Tl Cl Cl Cl Pt Cl Cl Cl Tl Tl Cl Cl Cl Pt Cl Cl Cl Tl Tl Cl Cl Cl Pt Cl Cl Cl Tl Tl Cl Cl Cl Pt Cl Cl Cl Tl Tl Cl Cl Cl Pt Cl Cl Cl Tl Tl Cl Cl Cl Pt Cl Cl Cl Tl F Ba F F Ba F F Ba F F Ba F F Ba F F Ba F F Ba F F Ba F F Ba F F Ba F F Ba F F Ba F F Ba F F Ba F F Ba F F Ba F F Ba F F Ba F F Ba F F Ba F F Ba F F Ba F F Ba F F Ba F F Ba F F Ba F F Ba F F Ba F F Ba F F Ba F F Ba F F Ba F F Ba F F Ba F F Ba F F Ba F F Ba F F Ba F F Ba F F Ba F F Ba F F Ba F", "substrate_atoms": 108, "positions_from_the_learned_potential_A": [[-6.84, 3.96, 7.64], [-1.65, 0.95, 7.53], [-3.43, 4.03, 7.54], [-5.2, 0.95, 7.53], [-6.86, -0.0, 8.87], [-8.64, 4.99, 10.24], [-6.86, 1.9, 10.23], [-5.07, 4.99, 10.23], [-3.43, 1.98, 10.29], [-6.86, -0.0, 13.11], [-5.07, 2.93, 13.17], [-3.43, 0.08, 13.17], [-1.78, 2.93, 13.17], [-3.43, 1.98, 14.51], [-1.78, 1.03, 15.86], [-3.43, 3.88, 15.86], [-5.07, 1.03, 15.86], [-6.86, 3.96, 15.91], [-3.43, 1.98, 18.71], [-8.5, 4.91, 18.77], [-6.86, 2.06, 18.77], [-5.21, 4.91, 18.77], [-6.86, 3.96, 20.11], [-5.21, 3.01, 21.46], [-6.86, 5.86, 21.46], [-8.5, 3.01, 21.46], [-6.86, -0.0, 21.51], [-6.94, 4.0, 24.26], [-1.67, 0.93, 24.42], [-3.49, 4.05, 24.41], [-5.26, 0.98, 24.4], [-6.87, 0.0, 25.77], [-8.63, 5.05, 27.14], [-6.93, 1.95, 27.08], [-5.15, 5.05, 27.09], [-3.58, 2.13, 27.0], [-10.27, -1.98, 7.64], [-5.08, 6.89, 7.53], [-6.85, -1.91, 7.54], [-8.63, 6.89, 7.53], [-10.28, 5.94, 8.87], [-1.79, 4.99, 10.24], [-0.01, 1.9, 10.23], [-8.5, -0.95, 10.23], [-6.86, 7.92, 10.29], [-10.29, 5.94, 13.11], [-8.5, -3.01, 13.17], [-6.86, 6.02, 13.17], [-5.21, 8.87, 13.17], [-6.86, 7.92, 14.51], [-5.21, 6.97, 15.86], [-6.86, -2.06, 15.86], [-8.5, 6.97, 15.86], [-10.29, -1.98, 15.91], [-6.86, 7.92, 18.71], [-1.65, 4.91, 18.77], [-10.29, -3.88, 18.77], [-8.64, -1.03, 18.77], [0.0, 3.96, 20.11], [-8.64, -2.93, 21.46], [-10.29, -0.08, 21.46], [-1.65, 3.01, 21.46], [-10.29, 5.94, 21.51], [-10.28, -2.06, 24.26], [-5.04, 6.94, 24.4], [-6.83, -1.88, 24.41], [-8.66, -4.95, 24.42], [-0.01, 0.0, 25.78], [-1.82, 4.91, 27.11], [-0.07, 1.89, 27.14], [-8.53, -1.02, 27.07], [-6.68, 7.96, 27.0], [-3.41, 9.9, 7.64], [-8.51, 0.95, 7.53], [-10.28, 4.03, 7.54], [-1.77, 6.89, 7.53], [-3.43, 5.94, 8.87], [-5.22, -0.95, 10.24], [-3.43, 7.84, 10.23], [-1.65, 10.93, 10.23], [-0.0, 7.92, 10.29], [-3.43, 5.94, 13.11], [-1.65, 8.87, 13.17], [-10.29, 0.08, 13.17], [-8.64, 2.93, 13.17], [0.0, 7.92, 14.51], [-8.64, 1.03, 15.86], [0.0, 9.82, 15.86], [-1.65, 6.97, 15.86], [-3.43, 9.9, 15.91], [0.0, 7.92, 18.71], [-5.07, -1.03, 18.77], [-3.43, 8.0, 18.77], [-1.78, 10.85, 18.77], [-3.43, 9.9, 20.11], [-1.78, 8.95, 21.46], [-3.43, -0.08, 21.46], [-5.07, -2.93, 21.46], [-3.43, 5.94, 21.51], [-3.36, -1.93, 24.26], [-8.52, 0.91, 24.41], [-10.26, 4.04, 24.42], [-1.77, 6.84, 24.41], [-3.44, 5.94, 25.76], [-5.15, -0.92, 27.08], [-3.36, 7.86, 27.1], [-1.62, 10.89, 27.13], [-0.07, 7.74, 27.0], [-3.46, 5.96, 48.47], [-3.95, 3.41, 47.74], [-1.5, 4.26, 46.9], [-3.95, 3.42, 45.13], [-1.51, 4.27, 44.29], [-3.46, 5.96, 43.44], [-1.5, 4.26, 41.64], [-3.46, 5.96, 40.81], [-3.95, 3.42, 39.98], [-3.46, 5.96, 38.17], [-3.95, 3.42, 37.35], [-1.5, 4.27, 36.52], [-3.95, 3.42, 34.71], [-1.52, 4.29, 33.82], [-3.46, 5.96, 32.96], [-1.57, 4.34, 31.19], [-3.46, 5.96, 30.19], [-3.92, 3.24, 29.48], [-6.4, 2.57, 48.47], [-6.89, 0.02, 47.74], [-4.44, 0.87, 46.9], [-6.89, 0.03, 45.13], [-4.45, 0.87, 44.29], [-6.4, 2.57, 43.44], [-4.44, 0.87, 41.64], [-6.4, 2.57, 40.81], [-6.89, 0.02, 39.98], [-6.4, 2.57, 38.17], [-6.89, 0.02, 37.35], [-4.44, 0.87, 36.52], [-6.89, 0.02, 34.71], [-4.44, 0.87, 33.85], [-6.4, 2.58, 33.04], [-4.42, 0.93, 31.29], [-6.4, 2.54, 30.41], [-6.89, 0.02, 29.96], [-1.99, 1.72, 48.47], [-2.48, -0.83, 47.74], [-0.03, 0.02, 46.9], [-2.48, -0.82, 45.13], [-0.04, 0.02, 44.29], [-1.99, 1.72, 43.44], [-0.03, 0.02, 41.64], [-1.99, 1.72, 40.81], [-2.48, -0.82, 39.98], [-1.99, 1.72, 38.17], [-2.48, -0.82, 37.35], [-0.03, 0.02, 36.52], [-2.48, -0.83, 34.71], [-0.03, 0.02, 33.87], [-1.98, 1.74, 33.04], [-0.03, 0.02, 31.28], [-1.94, 1.7, 30.43], [-2.53, -0.82, 30.01], [-9.34, -0.82, 48.47], [-9.83, -3.37, 47.74], [-7.38, -2.52, 46.9], [-9.83, -3.37, 45.13], [-7.38, -2.52, 44.29], [-9.34, -0.82, 43.44], [-7.38, -2.52, 41.64], [-9.34, -0.82, 40.81], [-9.83, -3.37, 39.98], [-9.34, -0.83, 38.17], [-9.83, -3.37, 37.35], [-7.38, -2.52, 36.52], [-9.83, -3.37, 34.71], [-7.39, -2.52, 33.85], [-9.35, -0.83, 33.04], [-7.33, -2.57, 31.29], [-9.32, -0.81, 30.41], [-9.8, -3.33, 30.02], [-4.93, -1.67, 48.47], [-5.42, 7.65, 47.74], [-2.97, 8.51, 46.9], [-5.42, 7.66, 45.13], [-2.98, 8.51, 44.29], [-4.93, -1.67, 43.44], [-2.97, 8.51, 41.64], [-4.93, -1.67, 40.81], [-5.42, 7.66, 39.98], [-4.93, -1.67, 38.17], [-5.42, 7.66, 37.35], [-2.97, 8.51, 36.52], [-5.42, 7.66, 34.71], [-2.98, 8.49, 33.82], [-4.92, -1.68, 33.04], [-3.01, 8.4, 31.19], [-4.96, -1.66, 30.41], [-5.58, 7.7, 29.48], [-0.52, 9.36, 48.47], [-1.01, 6.81, 47.74], [-8.85, 1.72, 46.9], [-1.01, 6.81, 45.13], [-8.85, 1.72, 44.29], [-0.52, 9.36, 43.44], [-8.85, 1.72, 41.64], [-0.52, 9.36, 40.81], [-1.01, 6.81, 39.98], [-0.52, 9.36, 38.17], [-1.01, 6.81, 37.35], [-8.85, 1.72, 36.52], [-1.01, 6.81, 34.71], [-8.85, 1.73, 33.85], [-0.55, 9.36, 33.04], [-8.91, 1.7, 31.29], [-0.54, 9.41, 30.43], [-0.89, 6.92, 29.48], [-7.87, 6.81, 48.47], [-8.36, 4.26, 47.74], [-5.91, 5.11, 46.9], [-8.36, 4.27, 45.13], [-5.91, 5.11, 44.29], [-7.87, 6.81, 43.44], [-5.91, 5.11, 41.64], [-7.87, 6.81, 40.81], [-8.36, 4.27, 39.98], [-7.87, 6.81, 38.17], [-8.36, 4.27, 37.35], [-5.91, 5.11, 36.52], [-8.36, 4.26, 34.71], [-5.89, 5.11, 33.82], [-7.86, 6.79, 33.04], [-5.8, 5.13, 31.19], [-7.91, 6.77, 30.43], [-8.34, 4.22, 30.03]], "relaxed_positions_A": [[-6.84, 3.96, 7.64], [-1.65, 0.95, 7.53], [-3.43, 4.03, 7.54], [-5.2, 0.95, 7.53], [-6.86, -0.0, 8.87], [-8.64, 4.99, 10.24], [-6.86, 1.9, 10.23], [-5.07, 4.99, 10.23], [-3.43, 1.98, 10.29], [-6.86, 0.0, 13.11], [-5.07, 2.93, 13.17], [-3.43, 0.08, 13.17], [-1.78, 2.93, 13.17], [-3.43, 1.98, 14.51], [-1.78, 1.03, 15.86], [-3.43, 3.88, 15.86], [-5.07, 1.03, 15.86], [-6.86, 3.96, 15.91], [-3.43, 1.98, 18.71], [-8.5, 4.91, 18.77], [-6.86, 2.06, 18.77], [-5.21, 4.91, 18.77], [-6.86, 3.96, 20.11], [-5.21, 3.01, 21.46], [-6.86, 5.86, 21.46], [-8.5, 3.01, 21.46], [-6.86, 0.0, 21.51], [-6.96, 4.0, 24.32], [-1.67, 0.94, 24.38], [-3.5, 4.05, 24.38], [-5.25, 0.97, 24.39], [-6.86, 0.0, 25.76], [-8.65, 5.03, 27.08], [-6.91, 1.94, 27.06], [-5.13, 5.06, 27.07], [-3.59, 2.16, 27.03], [-10.27, -1.98, 7.64], [-5.08, 6.89, 7.53], [-6.85, -1.91, 7.54], [-8.63, 6.89, 7.53], [-10.28, 5.94, 8.87], [-1.79, 4.99, 10.24], [-0.01, 1.9, 10.23], [-8.5, -0.95, 10.23], [-6.86, 7.92, 10.29], [-10.29, 5.94, 13.11], [-8.5, -3.01, 13.17], [-6.86, 6.02, 13.17], [-5.21, 8.87, 13.17], [-6.86, 7.92, 14.51], [-5.21, 6.97, 15.86], [-6.86, -2.06, 15.86], [-8.5, 6.97, 15.86], [-10.29, -1.98, 15.91], [-6.86, 7.92, 18.71], [-1.65, 4.91, 18.77], [-10.29, -3.88, 18.77], [-8.64, -1.03, 18.77], [0.0, 3.96, 20.11], [-8.64, -2.93, 21.46], [-10.29, -0.08, 21.46], [-1.65, 3.01, 21.46], [-10.29, 5.94, 21.51], [-10.28, -2.08, 24.33], [-5.04, 6.94, 24.37], [-6.83, -1.87, 24.39], [-8.66, -4.97, 24.37], [-0.01, 0.0, 25.73], [-1.83, 4.92, 27.08], [-0.03, 1.88, 27.09], [-8.52, -1.0, 27.06], [-6.64, 7.96, 27.02], [-3.41, 9.9, 7.64], [-8.51, 0.95, 7.53], [-10.28, 4.03, 7.54], [-1.77, 6.89, 7.53], [-3.43, 5.94, 8.87], [-5.22, -0.95, 10.24], [-3.43, 7.84, 10.23], [-1.65, 10.93, 10.23], [-0.0, 7.92, 10.29], [-3.43, 5.94, 13.11], [-1.65, 8.87, 13.17], [-10.29, 0.08, 13.17], [-8.64, 2.93, 13.17], [0.0, 7.92, 14.51], [-8.64, 1.03, 15.86], [0.0, 9.82, 15.86], [-1.65, 6.97, 15.86], [-3.43, 9.9, 15.91], [0.0, 7.92, 18.71], [-5.07, -1.03, 18.77], [-3.43, 8.0, 18.77], [-1.78, 10.85, 18.77], [-3.43, 9.9, 20.11], [-1.78, 8.95, 21.46], [-3.43, -0.08, 21.46], [-5.07, -2.93, 21.46], [-3.43, 5.94, 21.51], [-3.35, -1.91, 24.33], [-8.51, 0.91, 24.39], [-10.27, 4.04, 24.37], [-1.77, 6.83, 24.38], [-3.44, 5.94, 25.73], [-5.16, -0.93, 27.06], [-3.36, 7.85, 27.07], [-1.62, 10.91, 27.09], [-0.09, 7.71, 27.03], [-3.46, 5.96, 48.41], [-3.95, 3.41, 47.68], [-1.5, 4.26, 46.85], [-3.95, 3.42, 45.08], [-1.51, 4.26, 44.23], [-3.46, 5.96, 43.39], [-1.5, 4.26, 41.58], [-3.46, 5.96, 40.75], [-3.95, 3.41, 39.92], [-3.46, 5.96, 38.12], [-3.95, 3.41, 37.29], [-1.5, 4.26, 36.46], [-3.95, 3.41, 34.66], [-1.51, 4.28, 33.8], [-3.46, 5.96, 32.9], [-1.58, 4.35, 31.15], [-3.46, 5.96, 30.19], [-3.91, 3.22, 29.42], [-6.4, 2.56, 48.41], [-6.89, 0.02, 47.68], [-4.44, 0.87, 46.85], [-6.89, 0.02, 45.08], [-4.44, 0.87, 44.23], [-6.4, 2.57, 43.39], [-4.44, 0.87, 41.58], [-6.4, 2.57, 40.75], [-6.89, 0.02, 39.92], [-6.4, 2.56, 38.12], [-6.89, 0.02, 37.29], [-4.44, 0.87, 36.46], [-6.89, 0.02, 34.66], [-4.44, 0.86, 33.83], [-6.4, 2.58, 33.0], [-4.42, 0.92, 31.25], [-6.41, 2.53, 30.4], [-6.89, 0.02, 29.92], [-1.99, 1.72, 48.41], [-2.48, -0.83, 47.68], [-0.03, 0.02, 46.85], [-2.48, -0.83, 45.08], [-0.04, 0.02, 44.23], [-1.99, 1.72, 43.39], [-0.03, 0.02, 41.58], [-1.99, 1.72, 40.75], [-2.48, -0.83, 39.92], [-1.99, 1.72, 38.12], [-2.48, -0.83, 37.29], [-0.03, 0.02, 36.46], [-2.48, -0.83, 34.66], [-0.03, 0.02, 33.85], [-1.97, 1.74, 33.01], [-0.03, 0.02, 31.26], [-1.93, 1.7, 30.43], [-2.53, -0.82, 29.94], [-9.33, -0.83, 48.41], [-9.83, -3.38, 47.68], [-7.38, -2.53, 46.85], [-9.82, -3.37, 45.08], [-7.38, -2.53, 44.23], [-9.34, -0.83, 43.39], [-7.38, -2.53, 41.58], [-9.34, -0.83, 40.75], [-9.83, -3.37, 39.92], [-9.34, -0.83, 38.12], [-9.83, -3.37, 37.29], [-7.38, -2.52, 36.46], [-9.83, -3.37, 34.66], [-7.38, -2.53, 33.83], [-9.35, -0.84, 33.0], [-7.34, -2.57, 31.25], [-9.3, -0.82, 30.4], [-9.8, -3.33, 29.94], [-4.93, -1.68, 48.41], [-5.42, 7.65, 47.68], [-2.97, 8.5, 46.85], [-5.42, 7.66, 45.08], [-2.98, 8.5, 44.23], [-4.93, -1.68, 43.39], [-2.97, 8.5, 41.58], [-4.93, -1.68, 40.75], [-5.42, 7.66, 39.92], [-4.93, -1.68, 38.12], [-5.42, 7.66, 37.29], [-2.97, 8.5, 36.46], [-5.42, 7.65, 34.66], [-2.98, 8.48, 33.8], [-4.92, -1.68, 33.0], [-3.01, 8.39, 31.14], [-4.95, -1.65, 30.4], [-5.6, 7.71, 29.42], [-0.52, 9.35, 48.41], [-1.01, 6.8, 47.68], [-8.85, 1.71, 46.85], [-1.01, 6.81, 45.08], [-8.85, 1.72, 44.23], [-0.52, 9.35, 43.39], [-8.85, 1.72, 41.58], [-0.52, 9.35, 40.75], [-1.01, 6.81, 39.92], [-0.52, 9.35, 38.12], [-1.01, 6.81, 37.29], [-8.85, 1.72, 36.46], [-1.01, 6.81, 34.66], [-8.85, 1.72, 33.83], [-0.55, 9.35, 33.01], [-8.9, 1.7, 31.25], [-0.53, 9.41, 30.42], [-0.86, 6.93, 29.42], [-7.86, 6.81, 48.41], [-8.36, 4.26, 47.68], [-5.91, 5.11, 46.85], [-8.36, 4.26, 45.08], [-5.91, 5.11, 44.23], [-7.87, 6.81, 43.39], [-5.91, 5.11, 41.58], [-7.87, 6.81, 40.75], [-8.36, 4.26, 39.92], [-7.87, 6.81, 38.12], [-8.36, 4.26, 37.29], [-5.91, 5.11, 36.46], [-8.36, 4.26, 34.66], [-5.88, 5.11, 33.8], [-7.85, 6.78, 33.0], [-5.79, 5.13, 31.14], [-7.91, 6.77, 30.42], [-8.34, 4.22, 29.95]], "largest_force_eV_per_A": 0.044}, "run_times": ["structure search with the learned potential PET-MAD and D3 (234 atoms): 466 s on 16 vCPUs (Intel Xeon).", "r²SCAN+rVV10 potentials and edges of a bulk crystal in our DFT code, 2 runs (3 to 9 atoms): 7 to 10 s each on 16 vCPUs (AMD EPYC).", "HSE06 band edges of a bulk crystal in our DFT code, 2 runs (3 to 9 atoms): 6 to 12 s each on 16 vCPUs (AMD EPYC).", "r²SCAN+rVV10 relaxation of a slab in our DFT code, 3 runs (108 to 234 atoms): 46 to 1,220 s each on 16 vCPUs (AMD EPYC, Intel Xeon).", "r²SCAN+rVV10 single point of a slab in our DFT code, 3 runs (108 to 234 atoms): 25 to 256 s each on 16 vCPUs (AMD EPYC)."]}